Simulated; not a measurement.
{"property": "how strain changes a point defect's energies", "host": "anatase TiO2", "formula": "TiO2", "defect": "F on a site of O paired with Mg on a site of Ti", "symbol": "F_O–Mg_Ti", "method": "Plane-wave PAW DFT, in a supercell of 162 sites with one k-point away from Γ, Gaussian smearing of 0.01 eV and no symmetry, at 0 K and without vibrations, dispersion or spin–orbit coupling. Each charge starts from its own lowest site, structure and spin, which a search of many sites, rebonded shapes and random moves had found in r²SCAN and HSE06, without strain and with an older build. HSE06 relaxed the atoms to 0.005 eV/Å without strain, and to 0.01 at each strain of the series. DD-r²SCAN and r²SCAN each moved the atoms again, without strain. Each method has its own lattice and elastic constants, and its cutoff's middle is 510 eV in HSE06, 570 eV in DD-r²SCAN and 570 eV in r²SCAN. DD-r²SCAN is a dielectric-dependent global hybrid on r²SCAN, whose 16.6% of exact exchange is the inverse of r²SCAN's optical permittivity. Each relaxed cell was searched for lower electronic states. A strained one starts from the unstrained structure and magnetic order, so another form may come lower under strain. Dipoles come from the stress less the perfect supercell's, averaged over the defect's own symmetry. Charged formation energies have Kumagai and Oba's correction, with r²SCAN's static permittivity and its slope in the strain. Their dipoles take the band edge's own slope, in place of the program's estimated offset.", "known_error": "Against measurements, and as a share of their mean size, HSE06 missed the volumes of 12 dopants in Si, Ge, GaAs and diamond by 20% on average, the pressure shifts of 16 levels in Si, Ge, GaAs and InP by 19%, and the traceless dipoles of 6 defects in Si and diamond by 26%, with every clear sign right. Most of those levels' shifts are largely the band's own. No other host was checked, and so no oxide or nitride.", "definitions": "Strain and stress are positive in tension. The conventional cell's a lies along x and its b in the plane of x and y, and tensors are listed as xx, yy, zz, yz, xz and xy. The elastic dipole is minus the formation energy's slope in the strain, with the atoms' chemical potentials fixed. The relaxation volume is that energy's slope in the pressure, where 1 Å³ is 6.24 meV/GPa. It's the crystal's change of volume at a fixed number of sites. An atom's listed neighbours are only its nearest, and may leave out bonds that are over about a tenth longer. A charged defect's values depend on where its electrons go, and have the Fermi level tied to the valence band's top unless they name the conduction band. Where a strain splits either edge, dipoles and slopes take its mean, while the series takes the highest valence state and the lowest conduction one. Under biaxial strain the crystal is a film on the named plane with a free face, and under uniaxial stress a bar along the named direction with free sides, both by linear elasticity. Slopes are for the printed orientation under each equivalent plane or direction. The series takes at each sign the one that lowers the energy most, as if the defect could turn. The values hold only for the printed form and its copies under the host's symmetry. Any form on an unlike site or along an unlike bond wasn't strained, though it can lie close in energy and have slopes of the other sign.", "notes": ["This host's static permittivity grows quickly under tension, and its inverse is extrapolated linearly, so charged states' values there are less sure.", "By the search it can also take the charge +1, at which it wasn't strained."], "host_crystal": {"space_group": "I4_1/amd", "a_b_c_Å": {"HSE06": [3.759, 3.759, 9.586], "DD-r²SCAN": [3.758, 3.758, 9.541], "r²SCAN": [3.777, 3.777, 9.581]}, "volume_per_atom_Å3": {"HSE06": 11.29, "DD-r²SCAN": 11.23, "r²SCAN": 11.39}, "bulk_modulus_GPa": {"HSE06": 201, "DD-r²SCAN": 204, "r²SCAN": 189}, "elastic_constants_in_HSE06_GPa": {"C11": 371, "C12": 164, "C13": 159, "C33": 227, "C44": 53, "C66": 67}, "band_gap_eV": {"HSE06": 3.71, "DD-r²SCAN": 4.0, "r²SCAN": 2.52}, "gap_under_pressure_meV_per_GPa": {"HSE06": -1.3, "DD-r²SCAN": -1.5, "r²SCAN": -3.4}, "dipole_to_add_per_unit_charge_for_the_conduction_band_in_HSE06_eV": [3.4, 3.4, -2.6, 0.0, 0.0, 0.0]}, "states": [{"charge": -1, "net_spin_μB": 0, "structure_in_HSE06": {"point_group_within_0.1_Å": "mm2", "in_words": "One Mg has 5 O at 2.00 to 2.10 Å and 1 F at 2.09 Å, and lies on a site of Ti, which in the perfect crystal has 6 neighbours at a mean 1.94 Å. One F has 2 Ti at 2.07 Å and 1 Mg at 2.09 Å, and lies on a site of O, which in the perfect crystal has 3 neighbours at a mean 1.94 Å.", "nearest_atoms_Å": ["Mg 0.00 0.00 1.05", "F 0.00 0.00 -1.04", "O 1.94 0.00 1.51", "O -1.94 0.00 1.51", "O 0.00 -1.96 0.54", "O 0.00 1.96 0.54", "Ti 0.00 -2.05 -1.33", "Ti 0.00 2.05 -1.33", "O 0.00 0.00 3.15"]}, "Bader_charges_and_volumes_in_HSE06": "Mg +1.77 e and 4.5 Å³; F -0.82 e and 13.2 Å³; the perfect host's O -1.23 e and 13.6 Å³; the perfect host's Ti +2.45 e and 6.8 Å³", "elastic_dipole_eV": {"HSE06": [7.2, 10.7, 2.8, 0.0, 0.0, 0.0], "DD-r²SCAN": [6.6, 9.9, 2.2, 0.0, 0.0, 0.0], "r²SCAN": [6.2, 9.3, 1.8, 0.0, 0.0, 0.0]}, "relaxation_volume_Å3": {"HSE06": 4.1, "DD-r²SCAN": 3.5, "r²SCAN": 3.2}, "relaxation_volume_with_the_Fermi_level_at_the_conduction_band_Å3": {"HSE06": 4.4, "DD-r²SCAN": 3.7, "r²SCAN": 3.8}, "slopes_of_the_formation_energy": {"meV_per_%_of_biaxial_strain": {"(0 0 1)": {"HSE06": -139, "DD-r²SCAN": -133, "r²SCAN": -130}}, "meV_per_%_of_strain_under_uniaxial_stress": {"[1 0 0]": {"HSE06": -34, "DD-r²SCAN": -34, "r²SCAN": -34}, "[0 1 0]": {"HSE06": -76, "DD-r²SCAN": -73, "r²SCAN": -71}}}}], "agreement_of_the_methods": "Each of the defect's volumes and slopes has 3 methods. Of the 5 that aren't close to zero, they agree on every sign, and their range is a median 7% of the largest size. With r²SCAN in a supercell of 324 sites with its own shape and k-point, the relaxation volume of the charge -1 is 3.3 Å³ against 3.2, which differs by 0% of the host's volume per atom. Its dipole's components change by up to 0.1 eV and its principal values by 0.1, of at most 9.3.", "series_in_HSE06": {"hydrostatic_pressure": {"volume_change_%": [-1.5, 0.0, 1.5], "pressure_GPa": [3.09, 0.0, -2.93], "band_gap_eV": [3.703, 3.708, 3.711], "charge_-1": {"change_in_formation_energy_meV": [73, 0, -84], "mean_distance_from_Mg_to_its_5_nearest_O_Å": [2.011, 2.027, 2.043], "mean_distance_from_F_to_its_2_nearest_Ti_Å": [2.052, 2.069, 2.086]}}, "biaxial_strain_on_(0 0 1)": {"strain_%": [-2.0, -1.0, 0.0, 1.0, 2.0], "stress_GPa": [-6.25, -3.12, 0.0, 3.17, 6.36], "volume_change_per_unit_strain": 0.6, "band_gap_eV": [3.934, 3.819, 3.708, 3.61, 3.522], "rise_of_the_valence_top_beyond_its_mean_slope_meV": [-16, -7, 0, -5, -17], "charge_-1": {"change_in_formation_energy_meV": [273, 140, 0, -140, -287], "mean_distance_from_Mg_to_its_5_nearest_O_Å": [2.0, 2.013, 2.027, 2.041, 2.056], "mean_distance_from_F_to_its_2_nearest_Ti_Å": [2.012, 2.039, 2.069, 2.1, 2.133]}}, "uniaxial_stress_along_[1 0 0]_unless_another_is_named": {"strain_%": [-1.0, 0.0, 1.0], "stress_GPa": [-2.52, 0.0, 2.47], "volume_change_per_unit_strain": 0.24, "band_gap_eV": [3.755, 3.708, 3.671], "rise_of_the_valence_top_beyond_its_mean_slope_meV": [-5, 0, -3], "charge_-1": {"direction": ["[1 0 0]", null, "[0 1 0]"], "change_in_formation_energy_meV": [39, 0, -73], "mean_distance_from_Mg_to_its_5_nearest_O_Å": [2.024, 2.027, 2.035], "mean_distance_from_F_to_its_2_nearest_Ti_Å": [2.071, 2.069, 2.096]}}}, "run_times": ["HSE06 relaxation and search for lower states of the perfect supercell, in the DFT code (162 atoms): 39 s on one H200.", "HSE06 relaxation and search for lower states, in the DFT code (162 atoms): 37 s on one H100.", "HSE06 relaxations and searches for lower states under strain of the perfect supercell, in the DFT code, 3 runs (162 atoms): 61 to 113 s each on one H200.", "HSE06 relaxations and searches for lower states under strain of the perfect supercell, in the DFT code (162 atoms): 71 s on one H100.", "HSE06 relaxations and searches for lower states under strain, in the DFT code (162 atoms): 247 s on one H100.", "DD-r²SCAN relaxation and search for lower states of the perfect supercell, in the DFT code (162 atoms): 51 s on one H200.", "DD-r²SCAN relaxation and search for lower states, in the DFT code (162 atoms): 75 s on one H100.", "r²SCAN relaxation and search for lower states of the perfect supercell, in the DFT code (162 atoms): 199 s on 8 vCPUs (AMD EPYC).", "r²SCAN relaxation and search for lower states, in the DFT code (162 atoms): 344 s on 8 vCPUs (AMD EPYC).", "r²SCAN relaxation and search for lower states of the perfect supercell, in the DFT code (324 atoms): 571 s on 32 vCPUs (Intel Xeon).", "r²SCAN relaxation and search for lower states, in the DFT code (324 atoms): 659 s on 32 vCPUs (Intel Xeon)."]}